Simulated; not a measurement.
{"material": "a (111) superlattice of perovskite SrTiO₃ and SrHfO₃, with 2 and 2 planes of cations in turn, stress-free", "wanted": "its energy against competing phases", "series": ["a (111) superlattice of perovskite SrTiO₃ and another oxide, with 2 and 2 planes of cations in turn, stress-free: that oxide changes", "a (111) superlattice of perovskite SrTiO₃ and SrHfO₃, stress-free: the number of planes of each changes", "a (hkl) superlattice of perovskite SrTiO₃ and SrHfO₃, with 2 and 2 planes of cations in turn, stress-free: the layers' plane changes"], "method": "Plane-wave PAW DFT in VASP 6.6.1 (a patched build, r10), at 0 K and without spin, in a neutral periodic cell, Sr₈Ti₄Hf₄O₂₄. It has a cutoff of 600 eV, mostly the GW potentials, a correction for Pulay stress, and 8 k-points, moved a quarter of a step off Γ. The learned potential PET-MAD searched for distortions from 34 shaken starts, and PBEsol relaxed its lowest 3 minima and went on from the lowest. Each functional relaxed the atoms and the lattice itself, and went on downhill wherever a vibration at Γ was unstable, alone or with a strain, whose stiffness was taken from the learned potential. So only distortions with this cell's period were tried. Each other phase has its own search and relaxations, in a cell and on a k-mesh of its own. HSE06's energies are for the r²SCAN+rVV10 structures, as PBEsol's on a fine k-mesh plus the hybrid's change from it on a coarse one.", "definitions": "A formula unit is that of the undoped host, SrTiO₃, with its share of any added or missing atoms. Energies have no zero-point or thermal part, and no surfaces. A cell's framework is the bonds of the cations on Ti's sites, up to 1.3 times each one's mean length. The cell counts as its phase while it keeps most of the ideal framework's bonds, gains few others, and keeps roughly its shape, so it may be tilted, distorted, or rebuilt around a dopant. Coordinations are Hoppe's effective ones. Other compounds of these elements, which weren't tried, may lie lower.", "known_errors": ["These energies have no check against measurements for such oxides.", "No superlattice has a check against measurements.", "In four cases, finer k-meshes moved these energies by up to 1.5 meV per formula unit (6% of that difference), and HSE06's by up to 4 meV (1% of that one).", "The learned potential slightly favours polar forms. Of the first 135 cells that were searched again from another seed, two ended lower, by 1 and 4 meV per formula unit. "], "a_formula_unit_could_split_into": {"perovskite SrTiO₃": 0.5, "perovskite SrHfO₃": 0.5}, "its energy over the compounds into which it could split, in meV per formula unit": {"r²SCAN+rVV10": 79.3, "PBEsol": 78.8, "LDA": 83.6, "HSE06": 82.5, "methods_agree_on_the_sign": "yes"}, "each_phase_in_r²SCAN+rVV10": {"perovskite": {"space_group": "Pc", "a_b_c_A": [3.994, 3.994, 3.981], "volume_per_formula_unit_A3": 63.5, "mean_bond_A_and_coordination": {"Sr": [2.724, 9.8], "Ti": [1.97, 6.0], "Hf": [2.06, 6.0]}, "framework's_bonds": {"ideal": 48, "lost": 0, "new": 0}, "largest_shift_from_an_ideal_site_A": 0.43, "HSE06_gap_eV": 4.19}, "perovskite SrTiO₃": {"space_group": "Cc", "a_b_c_A": [3.899, 3.899, 3.894], "volume_per_formula_unit_A3": 59.2, "mean_bond_A_and_coordination": {"Sr": [2.743, 11.7], "Ti": [1.949, 5.9]}, "framework's_bonds": {"ideal": 24, "lost": 0, "new": 0}, "largest_shift_from_an_ideal_site_A": 0.13, "HSE06_gap_eV": 3.49}, "perovskite SrHfO₃": {"space_group": "Pnma", "a_b_c_A": [4.078, 4.078, 4.071], "volume_per_formula_unit_A3": 67.69, "mean_bond_A_and_coordination": {"Sr": [2.687, 8.2], "Hf": [2.078, 6.0]}, "framework's_bonds": {"ideal": 24, "lost": 0, "new": 0}, "largest_shift_from_an_ideal_site_A": 0.41, "HSE06_gap_eV": 5.86}}, "run_times": ["a search with the learned potential PET-MAD, 3 runs (20 to 40 atoms): 61 to 312 s each on 16 vCPUs (AMD EPYC, Intel Xeon).", "PBEsol relaxation in VASP, 4 runs (40 atoms): 419 to 1,202 s each on 32 vCPUs (AMD EPYC, Intel Xeon).", "PBEsol forces on displaced atoms in VASP, 7 runs (40 atoms): 1,295 to 2,615 s each on 32 vCPUs (AMD EPYC, Intel Xeon).", "r²SCAN+rVV10 relaxation in VASP (40 atoms): 1,048 s on 32 vCPUs (AMD EPYC).", "PBEsol permittivity and Born charges by perturbation theory in VASP, 2 runs (40 atoms): 2,135 to 2,431 s each on 32 vCPUs (AMD EPYC, Intel Xeon).", "r²SCAN+rVV10 forces on displaced atoms in VASP, 7 runs (40 atoms): 789 to 1,621 s each on 32 vCPUs (AMD EPYC, Intel Xeon).", "r²SCAN+rVV10 relaxation under constant forces in VASP, 3 runs (40 atoms): 1,413 to 1,632 s each on 32 vCPUs (AMD EPYC, Intel Xeon).", "r²SCAN+rVV10 levels on a fine mesh in VASP (40 atoms): 814 s on 32 vCPUs (AMD EPYC).", "PBEsol relaxation under constant forces in VASP, 2 runs (40 atoms): 288 to 563 s each on 32 vCPUs (AMD EPYC).", "PBEsol levels on a fine mesh in VASP, 2 runs (40 atoms): 744 to 1,115 s each on 32 vCPUs (AMD EPYC).", "LDA relaxation in VASP (40 atoms): 518 s on 32 vCPUs (AMD EPYC).", "LDA forces on displaced atoms in VASP, 4 runs (40 atoms): 153 to 1,517 s each on 32 vCPUs (AMD EPYC, Intel Xeon).", "LDA permittivity and Born charges by perturbation theory in VASP (40 atoms): 1,339 s on 32 vCPUs (AMD EPYC).", "LDA relaxation under constant forces in VASP, 2 runs (40 atoms): 394 to 474 s each on 32 vCPUs (AMD EPYC).", "LDA levels on a fine mesh in VASP (40 atoms): 806 s on 32 vCPUs (AMD EPYC).", "HSE06 single point in VASP, 3 runs (20 to 40 atoms): 371 to 1,758 s each on 32 vCPUs (AMD EPYC).", "dielectric-dependent hybrid single point in VASP (40 atoms): 1,733 s on 32 vCPUs (AMD EPYC).", "PBEsol relaxation in VASP, 4 runs (20 atoms): 121 to 316 s each on 16 vCPUs (AMD EPYC, Intel Xeon).", "PBEsol forces on displaced atoms in VASP, 4 runs (20 atoms): 451 to 1,289 s each on 16 vCPUs (AMD EPYC, Intel Xeon).", "r²SCAN+rVV10 relaxation in VASP, 3 runs (20 atoms): 293 to 1,237 s each on 16 vCPUs (AMD EPYC).", "PBEsol permittivity and Born charges by perturbation theory in VASP, 2 runs (20 atoms): 544 to 1,308 s each on 16 vCPUs (AMD EPYC).", "r²SCAN+rVV10 forces on displaced atoms in VASP, 5 runs (20 atoms): 593 to 840 s each on 16 vCPUs (AMD EPYC).", "LDA relaxation in VASP, 2 runs (20 atoms): 301 to 856 s each on 16 vCPUs (AMD EPYC).", "LDA forces on displaced atoms in VASP, 5 runs (20 atoms): 120 to 584 s each on 16 vCPUs (AMD EPYC).", "PBEsol levels on a fine mesh in VASP, 2 runs (20 atoms): 176 to 229 s each on 16 vCPUs (AMD EPYC)."]}